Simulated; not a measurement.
{"property": "ideal strength", "host": "GaAs", "load": {"sort": "shear", "plane": [1, 1, 1], "direction": [1, 1, -2]}, "guest": "Fe", "site": "Ga", "cells": 8, "method": "r²SCAN in VASP 6.6.1 (a patched build), with plane waves and PAW.", "no_result": "The electrons didn't converge.", "run_times": ["r²SCAN relaxation of the crystal, in VASP, 2 runs (2 atoms): 92 to 220 s each on 16 vCPUs (AMD EPYC).", "r²SCAN relaxations of the crystal with its guest, in VASP, 2 runs (16 atoms): 3,022 to 5,553 s each on 32 vCPUs (AMD EPYC, Intel Xeon).", "r²SCAN relaxation of the crystal, in VASP (16 atoms): 8,140 s on 32 vCPUs (AMD EPYC).", "r²SCAN relaxations along the path, in VASP, 3 runs (16 atoms): 4,216 to 5,364 s each on 32 vCPUs (AMD EPYC).", "relaxations along the path, in VASP, with no result: 29,589 s on 32 vCPUs (Intel Xeon).", "r²SCAN relaxations along the path, in VASP, 4 runs (2 atoms): 1,276 to 1,684 s each on 16 vCPUs (AMD EPYC).", "PBEsol relaxation of the crystal, in VASP (16 atoms): 729 s on 32 vCPUs (Intel Xeon).", "PBEsol relaxations along the path, in VASP, 3 runs (16 atoms): 1,344 to 1,816 s each on 32 vCPUs (AMD EPYC).", "RPBE relaxation of the crystal, in VASP (16 atoms): 1,772 s on 32 vCPUs (AMD EPYC).", "RPBE relaxations along the path, in VASP, 3 runs (16 atoms): 1,642 to 4,549 s each on 32 vCPUs (AMD EPYC, Intel Xeon)."]}